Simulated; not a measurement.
{"subject": "Diffusion of the Si vacancy along the coincidence interface of tetragonal WSi2(110) with Ta-terminated WC-type TaN(0001)", "series": ["Vacancies, alone or with a guest, diffusing along the coincidence interface of tetragonal WSi2(110) with Ta-terminated WC-type TaN(0001), in which the moving element changes", "Diffusion of the Si vacancy along interfaces of WSi2 (C11b), in which the liner or cap changes"], "method": "Plane-wave PAW r²SCAN, at a cutoff of 510 eV, with no spin–orbit coupling, zero-point energy, tunnelling or entropy. The periodic cell has 135 sites and one defect, 9.0 Å from its images. Its size is fixed, as are the atoms at its second interface, 13.7 Å away through the WSi2 and 11.0 Å on the other side. The perfect crystal's cell has 81 sites, and meshes that are about as dense. The perfect crystal's lowest form was also relaxed in r²SCAN in a cell of 432 sites. That changes its lowest energy by -0.47 eV in r²SCAN, -0.40 eV in PBEsol and -0.39 eV in RPBE, and the segregation energies count from there. The perfect crystal's barriers are still the smaller cell's. A learned potential proposed the defect's forms and the hops between them, some of several atoms at once, from 4.5 Å into the WSi2, where heights are negative, to 1.0 Å beyond the interface. An optimiser of ours then relaxed on r²SCAN's forces the forms that might be lowest, and the forms and saddles of the lowest routes, aiming at 0.03 eV/Å, on 6 k-points and with a Gaussian smearing of 0.25 eV. Those runs had no spin. Hops in which atoms pass from site to site in a ring round the cell, or that take an antisite about half its width from the rest of the defect, were left out. Each relaxed hop was traced from end to end, in steps that move no atom by more than about 1 Å, so a short one may have no points but its ends and its top. No frequencies were calculated. Each energy is a single point on 34 k-points, with a search for lower electronic states, extrapolated from a smearing of 0.15 eV. There the program solves a few k-points and interpolates to the rest, and the search's trials take a coarser mesh. The other methods are such single points on r²SCAN's deciding structures, on 34 k-points, scaled to their own volume of WSi2: PBEsol (480 eV, lengths × 0.9988) and RPBE (480 eV, lengths × 1.011). Lengths, charges and moments are r²SCAN's. A route is a chain of hops that carries the defect on without end, at least partly along the named direction, and its migration barrier is its highest point over that defect's lowest form. Either element could hop into the vacancy, making antisites near it (up to three in the search's starts), so the defect is any such group that lacks one Si atom, and it travels whole. Routes that need a second vacancy are left out. The clean interface has the crystal's composition, and a strongly bound defect may mean that a real one doesn't. Each migration barrier counts from the lowest state in its own cell, so where the interface binds the mover it can have a higher one than the crystal and still carry more.", "known_errors": "In random cases without a gap, a second search, twice as hard and on another potential, changed the easiest direction's value by 0.03 eV on average (2% of the mean value), and by over 0.1 eV in 4 of 32, and the other direction's by 0.02 eV on average (1% of the mean value), and by over 0.1 eV in 3 of 32. In tests, mostly of metals' grain boundaries, a new search in a cell of about twice the area changed the easiest direction's value by 0.15 eV on average (8% of the mean value), and by over 0.1 eV in 7 of 12, and the other direction's by 0.13 eV on average (6% of the mean value), and by over 0.1 eV in 3 of 11. One ordered boundary or interface at 0 K isn't a real one, which is more disordered and has many routes. In MoSi2 and WSi2 a defect's energy can converge slowly with the cell's size. So a weak binding's sign may differ at a lower coverage. ", "lab_check": "This sort missed its lab check, of activation energies along wires' interfaces. Differences between liners or caps were off by 0.39 eV, or 128% of their measured size. Real liners and caps are often amorphous, and ours are crystals.", "clean_interface": {"method": "r²SCAN", "surface_cells_of_wire_and_partner": [4, 9], "angle_between_their_shortest_lattice_vectors_deg": 0.2, "wire_strain_percent": 0, "partner_principal_strains_percent": [3.1, 2.3], "wire_thickness_A": 13.7, "partner_thickness_A": 11.0, "wire_atoms_in_a_full_layer": 12, "wire_atoms_added_at_the_interface": 0, "wires_outer_layers": [{"atoms": 12, "spacing_from_the_partners_first_layer_A": 2.37}], "pairs_across_the_interface": {"Si-N": {"shortest_A": 3.71}, "Si-Ta": {"shortest_A": 2.53, "within_3.37_A": {"pairs_per_nm2": 26.8, "mean_A": 2.85}}, "W-N": {"shortest_A": 3.86}, "W-Ta": {"shortest_A": 2.58, "within_3.98_A": {"pairs_per_nm2": 24.0, "mean_A": 3.27}}}, "work_of_separation_J_m2": 4.76, "work_of_parting_one_layer_within_the_wire_J_m2": 4.04, "found_by": "learned potentials' searches over translations and the number of the wire's formula units, with the lowest forms relaxed in r²SCAN. The orientation and termination were chosen, and the interface was kept sharp."}, "in_the_perfect_crystal": [{"defect": "the Si vacancy", "searched": {"PET-MAD": {"starts": 284, "forms": 251, "paths": 24}, "r²SCAN": {"forms": 8, "paths": 1}}, "forms": [{"form": "A", "emptiest_Si_site_before_it_was_emptied": {"neighbours_A": {"Si": [2.58, 2.63, 2.63, 2.63, 2.63, 3.21, 3.21, 3.21, 3.21], "W": [2.61, 2.61, 2.61, 2.61, 2.61]}, "next_atom_beyond_those_A": 4.12, "Voronoi_volume_A3": 13.4}, "nearest_atom_to_that_site_now_A": 2.44, "over_the_lowest_form_eV": {"r²SCAN": 0.0}}, {"form": "B", "antisites": ["W on Si, 2.6 Å from the empty site"], "element_of_the_empty_site": "W", "emptiest_W_site_before_it_was_emptied": {"neighbours_A": {"Si": [2.61, 2.61, 2.61, 2.61, 2.61, 2.61, 2.61, 2.61, 2.61, 2.61], "W": [3.21, 3.21, 3.21, 3.21]}, "next_atom_beyond_those_A": 4.14, "Voronoi_volume_A3": 13.4}, "nearest_atom_to_that_site_now_A": 2.03, "over_the_lowest_form_eV": {"r²SCAN": 3.32}}, {"form": "C", "antisites": ["Si on W, 2.6 Å from the empty site"], "atoms_between_sites": ["W"], "element_of_the_empty_site": "Si", "emptiest_Si_site_before_it_was_emptied": {"neighbours_A": {"Si": [2.58, 2.63, 2.63, 2.63, 2.63, 3.21, 3.21, 3.21, 3.21], "W": [2.61, 2.61, 2.61, 2.61, 2.61]}, "next_atom_beyond_those_A": 4.12, "Voronoi_volume_A3": 13.4}, "nearest_atom_to_that_site_now_A": 1.93, "host_atoms_well_off_their_sites": 1, "over_the_lowest_form_eV": {"r²SCAN": 3.85}}, {"form": "D", "antisites": ["Si on W, 2.6 Å from the empty site"], "atoms_between_sites": ["W"], "element_of_the_empty_site": "Si", "emptiest_Si_site_before_it_was_emptied": {"neighbours_A": {"Si": [2.58, 2.63, 2.63, 2.63, 2.63, 3.21, 3.21, 3.21, 3.21], "W": [2.61, 2.61, 2.61, 2.61, 2.61]}, "next_atom_beyond_those_A": 4.12, "Voronoi_volume_A3": 13.4}, "nearest_atom_to_that_site_now_A": 1.94, "over_the_lowest_form_eV": {"r²SCAN": 4.35}}, {"form": "E", "antisites": ["Si on W, 2.6 Å from the empty site"], "atoms_between_sites": ["W"], "element_of_the_empty_site": "Si", "emptiest_Si_site_before_it_was_emptied": {"neighbours_A": {"Si": [2.58, 2.63, 2.63, 2.63, 2.63, 3.21, 3.21, 3.21, 3.21], "W": [2.61, 2.61, 2.61, 2.61, 2.61]}, "next_atom_beyond_those_A": 4.12, "Voronoi_volume_A3": 13.4}, "nearest_atom_to_that_site_now_A": 2.13, "over_the_lowest_form_eV": {"r²SCAN": 4.53}}, {"form": "F", "antisites": ["Si on W, 2.6 Å from the empty site"], "atoms_between_sites": ["W"], "element_of_the_empty_site": "Si", "emptiest_Si_site_before_it_was_emptied": {"neighbours_A": {"Si": [2.58, 2.63, 2.63, 2.63, 2.63, 3.21, 3.21, 3.21, 3.21], "W": [2.61, 2.61, 2.61, 2.61, 2.61]}, "next_atom_beyond_those_A": 4.12, "Voronoi_volume_A3": 13.4}, "nearest_atom_to_that_site_now_A": 1.81, "host_atoms_well_off_their_sites": 1, "over_the_lowest_form_eV": {"r²SCAN": 4.54}}, {"form": "G", "antisites": ["Si on W, 2.6 Å from the empty site", "W on Si, 3.2 Å from the empty site"], "element_of_the_empty_site": "Si", "emptiest_Si_site_before_it_was_emptied": {"neighbours_A": {"Si": [2.58, 2.63, 2.63, 2.63, 2.63, 3.21, 3.21, 3.21, 3.21], "W": [2.61, 2.61, 2.61, 2.61, 2.61]}, "next_atom_beyond_those_A": 4.12, "Voronoi_volume_A3": 13.4}, "nearest_atom_to_that_site_now_A": 2.45, "over_the_lowest_form_eV": {"r²SCAN": 4.71}}], "main_hops": [{"hop": 1, "between_forms": ["A", "A"], "atoms_that_move_A": [["Si", 2.33]], "Si_at_the_top": {"neighbours_A": {"W": [2.36, 2.36], "Si": [2.54, 2.54, 2.66, 2.66]}, "next_atom_beyond_those_A": 3.16, "Voronoi_volume_A3": 16.4, "Bader_charge_e": 0.13}, "top_over_its_two_ends_eV": {"r²SCAN": [0.68, 0.68]}, "top_over_the_lowest_form_eV": {"r²SCAN": 0.68}}], "lowest_route_in_any_direction": {"hops_in_a_repeat": 2, "repeat_A": 3.21, "highest_hop": 1, "migration_barrier_eV": {"r²SCAN": 0.68, "PBEsol": 0.67, "RPBE": 0.62}}}], "at_the_interface": [{"defect": "the Si vacancy", "searched": {"PET-MAD": {"starts": 799, "forms": 265, "paths": 120}, "r²SCAN": {"forms": 8, "paths": 8, "further_tops_looked_at": 5}}, "forms": [{"form": "A", "emptiest_Si_site_before_it_was_emptied": {"height_A": -1.42, "neighbours_A": {"W": [2.46, 2.59, 2.61, 2.68], "Si": [2.46, 2.53, 2.58, 2.67, 3.05, 3.06], "Ta": [2.53]}, "next_atom_beyond_those_A": 3.83, "Voronoi_volume_A3": 13.3}, "nearest_atom_to_that_site_now_A": 2.29, "over_the_lowest_form_eV": {"r²SCAN": 0.0}}, {"form": "B", "emptiest_Si_site_before_it_was_emptied": {"height_A": -1.41, "neighbours_A": {"W": [2.47, 2.54, 2.59, 2.72], "Si": [2.47, 2.57, 2.59, 2.67, 3.03, 3.09], "Ta": [2.53]}, "next_atom_beyond_those_A": 3.78, "Voronoi_volume_A3": 13.4}, "nearest_atom_to_that_site_now_A": 2.07, "over_the_lowest_form_eV": {"r²SCAN": 0.02}}, {"form": "C", "emptiest_Si_site_before_it_was_emptied": {"height_A": -1.1, "neighbours_A": {"Si": [2.51, 2.58, 2.7, 2.73], "W": [2.55, 2.64, 2.66, 2.71], "Ta": [2.63, 2.88]}, "next_atom_beyond_those_A": 3.27, "Voronoi_volume_A3": 14.3}, "nearest_atom_to_that_site_now_A": 2.2, "over_the_lowest_form_eV": {"r²SCAN": 0.45}}, {"form": "D", "emptiest_Si_site_before_it_was_emptied": {"height_A": -0.97, "neighbours_A": {"Si": [2.51, 2.53, 2.67, 2.8], "W": [2.64, 2.65, 2.7, 2.8], "Ta": [2.69, 2.76]}, "next_atom_beyond_those_A": 3.09, "Voronoi_volume_A3": 14.4}, "nearest_atom_to_that_site_now_A": 2.3, "over_the_lowest_form_eV": {"r²SCAN": 0.57}}, {"form": "E", "emptiest_Si_site_before_it_was_emptied": {"height_A": -1.14, "neighbours_A": {"W": [2.58, 2.59, 2.62, 2.7], "Si": [2.59, 2.64, 2.66, 2.68, 3.24, 3.27], "Ta": [2.64, 2.9, 3.35]}, "next_atom_beyond_those_A": 3.77, "Voronoi_volume_A3": 14.3}, "nearest_atom_to_that_site_now_A": 2.17, "over_the_lowest_form_eV": {"r²SCAN": 0.68}}, {"form": "F", "emptiest_Si_site_before_it_was_emptied": {"height_A": -3.52, "neighbours_A": {"Si": [2.46, 2.55, 2.6, 2.63, 2.64], "W": [2.57, 2.59, 2.61, 2.63, 2.65]}, "next_atom_beyond_those_A": 3.17, "Voronoi_volume_A3": 13.1}, "nearest_atom_to_that_site_now_A": 2.14, "over_the_lowest_form_eV": {"r²SCAN": 0.76}}, {"form": "G", "emptiest_Si_site_before_it_was_emptied": {"height_A": -1.07, "neighbours_A": {"Si": [2.53, 2.67, 2.68, 2.69], "W": [2.59, 2.66, 2.69, 2.72], "Ta": [2.66, 2.88]}, "next_atom_beyond_those_A": 3.23, "Voronoi_volume_A3": 14.6}, "nearest_atom_to_that_site_now_A": 2.32, "over_the_lowest_form_eV": {"r²SCAN": 0.8}}, {"form": "H", "emptiest_Si_site_before_it_was_emptied": {"height_A": -3.52, "neighbours_A": {"Si": [2.47, 2.55, 2.6, 2.62, 2.64], "W": [2.58, 2.6, 2.6, 2.61, 2.63]}, "next_atom_beyond_those_A": 3.17, "Voronoi_volume_A3": 13.1}, "nearest_atom_to_that_site_now_A": 2.19, "over_the_lowest_form_eV": {"r²SCAN": 0.86}}], "main_hops": [{"hop": 1, "between_forms": ["A", "C"], "atoms_that_move_A": [["Si", 1.9]], "Si_at_the_top": {"height_A": -1.38, "neighbours_A": {"W": [2.39, 2.43, 2.76], "Si": [2.4, 2.6, 2.92], "Ta": [2.64]}, "next_atom_beyond_those_A": 3.05, "Voronoi_volume_A3": 16.2, "Bader_charge_e": -0.2}, "top_over_its_two_ends_eV": {"r²SCAN": [0.46, 0.0]}, "top_over_the_lowest_form_eV": {"r²SCAN": 0.46}}, {"hop": 2, "between_forms": ["D", "B"], "atoms_that_move_A": [["Si", 1.84]], "Si_at_the_top": {"height_A": -1.42, "neighbours_A": {"W": [2.38, 2.42, 2.7], "Si": [2.4, 2.57, 2.89, 2.98], "Ta": [2.62]}, "next_atom_beyond_those_A": 3.44, "Voronoi_volume_A3": 16.1, "Bader_charge_e": -0.17}, "top_over_its_two_ends_eV": {"r²SCAN": [0.01, 0.56]}, "top_over_the_lowest_form_eV": {"r²SCAN": 0.58}}, {"hop": 3, "between_forms": ["B", "E"], "atoms_that_move_A": [["Si", 1.98]], "Si_at_the_top": {"height_A": -1.45, "neighbours_A": {"W": [2.4, 2.42, 2.7], "Si": [2.4, 2.52, 2.87, 3.05], "Ta": [2.62]}, "next_atom_beyond_those_A": 3.41, "Voronoi_volume_A3": 16.2, "Bader_charge_e": -0.2}, "top_over_its_two_ends_eV": {"r²SCAN": [0.67, 0.01]}, "top_over_the_lowest_form_eV": {"r²SCAN": 0.69}}, {"hop": 4, "between_forms": ["D", "C"], "atoms_that_move_A": [["Si", 2.02]], "Si_at_the_top": {"height_A": -0.84, "neighbours_A": {"W": [2.44, 2.52, 2.67], "Ta": [2.53, 2.73, 2.96], "Si": [3.06]}, "next_atom_beyond_those_A": 3.3, "Voronoi_volume_A3": 18.0, "Bader_charge_e": -0.46}, "top_over_its_two_ends_eV": {"r²SCAN": [0.16, 0.28]}, "top_over_the_lowest_form_eV": {"r²SCAN": 0.73}}, {"hop": 5, "between_forms": ["A", "G"], "atoms_that_move_A": [["Si", 2.15]], "Si_at_the_top": {"height_A": -1.25, "neighbours_A": {"W": [2.42, 2.46, 2.5], "Ta": [2.49], "Si": [2.74, 2.8, 2.85]}, "next_atom_beyond_those_A": 3.18, "Voronoi_volume_A3": 16.3, "Bader_charge_e": -0.29}, "top_over_its_two_ends_eV": {"r²SCAN": [0.83, 0.03]}, "top_over_the_lowest_form_eV": {"r²SCAN": 0.83}}, {"hop": 6, "between_forms": ["D", "G"], "atoms_that_move_A": [["Si", 2.21]], "Si_at_the_top": {"height_A": -0.88, "neighbours_A": {"W": [2.39, 2.48], "Ta": [2.55, 2.74], "Si": [2.7, 2.87]}, "next_atom_beyond_those_A": 3.12, "Voronoi_volume_A3": 17.8, "Bader_charge_e": -0.21}, "top_over_its_two_ends_eV": {"r²SCAN": [0.52, 0.3]}, "top_over_the_lowest_form_eV": {"r²SCAN": 1.09}}, {"hop": 7, "between_forms": ["G", "E"], "atoms_that_move_A": [["Si", 2.52]], "Si_at_the_top": {"height_A": -0.93, "neighbours_A": {"W": [2.38, 2.47], "Ta": [2.55, 2.8], "Si": [2.67, 2.84]}, "next_atom_beyond_those_A": 3.21, "Voronoi_volume_A3": 18.0, "Bader_charge_e": -0.19}, "top_over_its_two_ends_eV": {"r²SCAN": [0.57, 0.69]}, "top_over_the_lowest_form_eV": {"r²SCAN": 1.36}}], "lowest_route_along_[-111]": {"hops_in_a_repeat": 4, "repeat_A": {"[-111]": 9.03, "the normal to [-111]": 0.0}, "highest_hop": 6, "migration_barrier_eV": {"r²SCAN": 1.09, "PBEsol": 1.05, "RPBE": 0.92}}, "lowest_route_along_the_normal_to_[-111]": {"hops_in_a_repeat": 4, "repeat_A": {"[-111]": 4.57, "the normal to [-111]": 7.85}, "highest_hop": 7, "migration_barrier_eV": {"r²SCAN": 1.36, "PBEsol": 1.31, "RPBE": 1.18}}}], "result": {"in the perfect crystal": {"migration_barrier_eV": {"r²SCAN": 0.68, "PBEsol": 0.67, "RPBE": 0.62}}, "along [-111]": {"migration_barrier_eV": {"r²SCAN": 1.09, "PBEsol": 1.05, "RPBE": 0.92}}, "along the normal to [-111]": {"migration_barrier_eV": {"r²SCAN": 1.36, "PBEsol": 1.31, "RPBE": 1.18}}, "segregation_energy_eV_negative_if_bound": {"r²SCAN": -0.93, "PBEsol": -0.85, "RPBE": -0.78}, "easiest_top_over_the_lowest_state_in_the_perfect_crystal_eV": {"r²SCAN": 0.16, "PBEsol": 0.19, "RPBE": 0.14}, "easiest_direction_less_the_perfect_crystal_eV": {"r²SCAN": 0.41, "PBEsol": 0.37, "RPBE": 0.3}, "agreement": "The methods agree on the sign. In r²SCAN, PBEsol and RPBE the migration barrier is higher along the interface. They span 0.11 eV, or 27% of the largest.", "with_the_segregation_energy_counted": {"about": "That difference plus the segregation energy is the change in the activation energy of the flux that this defect carries, while it's dilute and in equilibrium with the perfect crystal. A strongly bound one soon fills its sites, and then gains less. Another defect may carry more.", "easiest_direction_less_the_perfect_crystal_eV": {"r²SCAN": -0.52, "PBEsol": -0.48, "RPBE": -0.48}, "agreement": "The methods agree on the sign. In r²SCAN, PBEsol and RPBE that flux has a lower activation energy along the interface. They span 0.04 eV, or 8% of the largest."}, "log10_rates": {"about": "The common logarithm of (kT/h) exp(−E/kT), per second, with that migration barrier as E. The prefactor is assumed, and entropies and correlation are left out, so it may be off by a few powers of ten. It's for a defect that is already there.", "at_100_C": {"easiest direction": {"r²SCAN": -1.8, "PBEsol": -1.3, "RPBE": 0.5, "spread": 2.3}, "perfect crystal": {"r²SCAN": 3.7, "PBEsol": 3.8, "RPBE": 4.5, "spread": 0.8}}, "at_400_C": {"easiest direction": {"r²SCAN": 5.0, "PBEsol": 5.3, "RPBE": 6.3, "spread": 1.3}, "perfect crystal": {"r²SCAN": 8.1, "PBEsol": 8.1, "RPBE": 8.5, "spread": 0.4}}}}, "structures": {"of": "the Si vacancy, at the interface, relaxed in r²SCAN", "cell_A": [[9.0291, 0.0, 0.0], [4.4596, 7.8509, 0.0], [-0.1231, 0.2119, 24.719]], "interface_at_z_A": 12.36, "symbols": "W W W W N N N N N N N N N Ta Ta Ta Ta Ta Ta Ta Ta Ta Si Si Si Si Si Si Si Si W W W W W W W W W W W W W W W W W W W W Ta Ta Ta Ta Ta Ta Ta Ta Ta N N N N N N N N N Ta Ta Ta Ta Ta Ta Ta Ta Ta N N N N N N N N N Ta Ta Ta Ta Ta Ta Ta Ta Ta Si Si Si Si Si Si Si Si Si Si Si Si Si Si Si Si Si Si Si Si Si Si Si Si Si Si Si Si Si Si Si Si Si Si Si Si Si Si Si", "lowest_form_A": [[1.06, 0.37, 24.56], [5.57, 0.4, 24.54], [3.32, 4.34, 24.53], [7.97, 4.25, 24.55], [7.55, 7.92, 20.69], [5.98, 5.33, 20.61], [4.56, 2.67, 20.68], [4.52, 7.92, 20.72], [3.02, 5.29, 20.72], [1.55, 2.69, 20.7], [10.52, 7.92, 20.73], [9.03, 5.28, 20.68], [7.56, 2.7, 20.68], [9.04, 6.99, 22.15], [7.42, 4.5, 22.04], [6.11, 1.78, 22.13], [6.05, 7.07, 22.1], [4.52, 4.4, 22.07], [3.1, 1.82, 22.22], [12.05, 7.01, 22.23], [10.51, 4.35, 22.18], [9.1, 1.89, 22.15], [3.44, 1.45, 0.03], [10.17, 2.92, 24.44], [7.84, 1.64, 24.46], [5.56, 3.06, 24.4], [5.63, 5.58, 24.29], [12.51, 6.7, 0.02], [10.13, 5.7, 24.45], [7.74, 6.95, 24.43], [6.83, 6.05, 2.07], [11.33, 6.06, 2.1], [4.6, 2.15, 2.09], [9.11, 2.12, 2.09], [7.96, 4.09, 4.36], [3.45, 4.09, 4.35], [5.73, 0.17, 4.36], [1.22, 0.16, 4.38], [9.11, 2.13, 6.64], [4.58, 2.13, 6.63], [11.34, 6.05, 6.64], [6.82, 6.06, 6.64], [1.21, 0.18, 8.94], [5.76, 0.18, 8.87], [3.43, 4.07, 8.86], [7.96, 4.1, 8.91], [6.69, 5.95, 11.16], [11.41, 5.96, 11.18], [4.58, 2.13, 11.16], [9.07, 2.29, 11.17], [9.04, 7.07, 13.37], [7.63, 4.44, 13.52], [6.08, 1.87, 13.51], [6.06, 7.06, 13.59], [4.53, 4.48, 13.44], [3.02, 1.86, 13.5], [12.01, 7.07, 13.58], [10.47, 4.44, 13.49], [9.09, 1.67, 13.66], [7.55, 7.94, 14.97], [6.05, 5.31, 14.96], [4.55, 2.69, 14.93], [4.51, 7.87, 15.08], [3.02, 5.31, 14.95], [1.54, 2.7, 15.0], [10.52, 7.94, 14.96], [9.06, 5.32, 14.97], [7.58, 2.69, 15.0], [9.04, 7.06, 16.36], [7.55, 4.43, 16.38], [6.06, 1.82, 16.39], [6.03, 7.04, 16.42], [4.54, 4.43, 16.36], [3.05, 1.82, 16.39], [12.04, 7.04, 16.42], [10.56, 4.43, 16.39], [9.07, 1.81, 16.44], [7.54, 7.93, 17.83], [6.03, 5.3, 17.81], [4.55, 2.69, 17.82], [4.5, 7.92, 17.86], [3.02, 5.3, 17.84], [1.55, 2.69, 17.85], [10.53, 7.92, 17.84], [9.05, 5.31, 17.82], [7.56, 2.69, 17.84], [9.04, 7.04, 19.26], [7.54, 4.43, 19.24], [6.06, 1.81, 19.26], [6.02, 7.05, 19.26], [4.53, 4.43, 19.24], [3.06, 1.81, 19.28], [12.04, 7.05, 19.3], [10.55, 4.43, 19.28], [9.07, 1.81, 19.29], [9.07, 7.36, 2.08], [2.32, 0.81, 2.14], [4.58, 7.37, 2.14], [6.85, 0.83, 2.08], [6.86, 3.44, 2.04], [4.59, 4.75, 2.07], [2.33, 3.45, 2.08], [9.09, 4.74, 2.07], [10.22, 5.4, 4.39], [7.94, 6.7, 4.36], [5.71, 5.4, 4.36], [12.45, 6.7, 4.39], [7.99, 1.48, 4.37], [5.72, 2.78, 4.38], [3.48, 1.48, 4.38], [10.22, 2.78, 4.37], [2.32, 3.44, 6.63], [9.08, 4.74, 6.67], [6.86, 3.44, 6.65], [4.56, 4.74, 6.63], [4.56, 7.37, 6.67], [6.85, 0.82, 6.68], [9.07, 7.36, 6.65], [2.34, 0.82, 6.68], [3.48, 1.43, 8.96], [10.22, 2.78, 8.95], [7.97, 1.48, 9.0], [5.71, 2.77, 8.92], [5.71, 5.42, 8.86], [12.46, 6.71, 8.94], [10.2, 5.43, 8.98], [7.96, 6.71, 9.01], [2.57, 0.55, 11.24], [4.56, 7.49, 11.37], [6.68, 0.63, 11.26], [6.78, 3.41, 11.23], [4.56, 4.73, 10.93], [2.37, 3.39, 11.23], [9.02, 5.02, 11.26]], "top_of_the_easiest_route_A": [[1.06, 0.37, 24.56], [5.57, 0.4, 24.54], [3.32, 4.34, 24.53], [7.97, 4.25, 24.55], [7.55, 7.92, 20.69], [5.98, 5.33, 20.61], [4.56, 2.67, 20.68], [4.52, 7.92, 20.72], [3.02, 5.29, 20.72], [1.55, 2.69, 20.7], [10.52, 7.92, 20.73], [9.03, 5.28, 20.68], [7.56, 2.7, 20.68], [9.04, 6.99, 22.15], [7.42, 4.5, 22.04], [6.11, 1.78, 22.13], [6.05, 7.07, 22.1], [4.52, 4.4, 22.07], [3.1, 1.82, 22.22], [12.05, 7.01, 22.23], [10.51, 4.35, 22.18], [9.1, 1.89, 22.15], [3.44, 1.45, 0.03], [10.17, 2.92, 24.44], [7.84, 1.64, 24.46], [5.56, 3.06, 24.4], [5.63, 5.58, 24.29], [12.51, 6.7, 0.02], [10.13, 5.7, 24.45], [7.74, 6.95, 24.43], [6.84, 6.06, 2.06], [11.33, 6.06, 2.09], [4.61, 2.15, 2.08], [9.12, 2.13, 2.08], [7.98, 4.11, 4.34], [3.46, 4.11, 4.33], [5.74, 0.19, 4.34], [1.23, 0.18, 4.36], [9.12, 2.16, 6.62], [4.6, 2.16, 6.61], [11.35, 6.08, 6.62], [6.83, 6.07, 6.6], [1.24, 0.22, 8.85], [5.74, 0.19, 8.83], [3.46, 4.12, 8.86], [7.96, 4.12, 8.88], [6.86, 6.0, 11.15], [11.33, 6.04, 11.18], [4.54, 2.13, 11.16], [9.2, 2.41, 11.16], [9.04, 7.06, 13.47], [7.61, 4.42, 13.53], [6.05, 1.84, 13.48], [6.03, 7.06, 13.56], [4.52, 4.45, 13.43], [2.98, 1.86, 13.51], [12.01, 7.0, 13.66], [10.46, 4.42, 13.52], [9.05, 1.67, 13.64], [7.51, 7.93, 14.97], [6.04, 5.3, 14.95], [4.55, 2.67, 14.93], [4.49, 7.88, 15.09], [3.01, 5.27, 14.99], [1.51, 2.68, 15.01], [10.51, 7.91, 15.0], [9.05, 5.3, 14.99], [7.55, 2.68, 14.99], [9.02, 7.05, 16.39], [7.54, 4.42, 16.39], [6.05, 1.81, 16.39], [6.01, 7.03, 16.41], [4.53, 4.42, 16.37], [3.04, 1.81, 16.4], [12.03, 7.03, 16.45], [10.55, 4.41, 16.4], [9.06, 1.8, 16.44], [7.52, 7.92, 17.84], [6.02, 5.29, 17.82], [4.54, 2.68, 17.82], [4.5, 7.91, 17.87], [3.02, 5.29, 17.85], [1.54, 2.68, 17.86], [10.52, 7.91, 17.85], [9.04, 5.3, 17.83], [7.55, 2.68, 17.84], [9.03, 7.04, 19.27], [7.53, 4.43, 19.24], [6.06, 1.81, 19.27], [6.01, 7.05, 19.26], [4.52, 4.43, 19.24], [3.05, 1.81, 19.28], [12.04, 7.04, 19.31], [10.55, 4.43, 19.28], [9.06, 1.81, 19.29], [9.07, 7.37, 2.07], [2.33, 0.82, 2.13], [4.58, 7.38, 2.13], [6.86, 0.84, 2.07], [6.86, 3.45, 2.04], [4.59, 4.76, 2.06], [2.33, 3.46, 2.07], [9.1, 4.75, 2.06], [10.23, 5.42, 4.38], [7.95, 6.72, 4.34], [5.72, 5.42, 4.35], [12.46, 6.72, 4.37], [8.0, 1.5, 4.35], [5.73, 2.8, 4.37], [3.49, 1.5, 4.37], [10.23, 2.8, 4.36], [2.34, 3.47, 6.61], [9.09, 4.76, 6.64], [6.86, 3.46, 6.65], [4.58, 4.77, 6.63], [4.57, 7.39, 6.65], [6.87, 0.85, 6.63], [9.09, 7.39, 6.64], [2.35, 0.84, 6.66], [3.47, 1.5, 8.91], [10.25, 2.82, 8.9], [8.0, 1.51, 9.01], [5.73, 2.77, 8.95], [5.72, 5.46, 8.87], [12.48, 6.78, 9.01], [10.23, 5.44, 8.91], [7.95, 6.73, 8.89], [9.12, 7.46, 10.96], [2.18, 0.67, 11.28], [7.96, 0.4, 11.48], [6.76, 3.38, 11.25], [4.59, 4.91, 10.94], [2.47, 3.48, 11.24], [9.06, 4.92, 11.28]]}, "run_times": ["search for forms and paths on the learned potential PET-MAD (134 atoms): 3,144 s on 16 vCPUs (AMD EPYC).", "r²SCAN relaxations of forms, paths and saddles in the DFT code, 22 runs (80 to 134 atoms): 158 to 4,174 s each on 8 vCPUs (AMD EPYC, AMD EPYC 9755, Intel Xeon).", "search for forms and paths on the learned potential PET-MAD, 7 runs (80 to 134 atoms): 2 to 1,022 s each on 8 vCPUs (AMD EPYC, Intel Xeon).", "r²SCAN single point, with a search for lower electronic states, in the DFT code, 15 runs (134 atoms): 565 to 1,950 s each on 16 vCPUs (AMD EPYC, Intel Xeon).", "PBEsol stresses of the perfect crystal, for its lattice, in the DFT code (3 atoms): 22 s on 16 vCPUs (AMD EPYC).", "PBEsol single point, with a search for lower electronic states, in the DFT code, 4 runs (134 atoms): 376 to 875 s each on 16 vCPUs (AMD EPYC, AMD EPYC 9755, Intel Xeon).", "RPBE stresses of the perfect crystal, for its lattice, in the DFT code (3 atoms): 25 s on 16 vCPUs (AMD EPYC).", "RPBE single point, with a search for lower electronic states, in the DFT code, 4 runs (134 atoms): 329 to 1,124 s each on 16 vCPUs (AMD EPYC, Intel Xeon).", "r²SCAN single point, with a search for lower electronic states, in the DFT code (135 atoms): 44 s on one H200.", "PBEsol single point, with a search for lower electronic states, in the DFT code (135 atoms): 30 s on one H200.", "RPBE single point, with a search for lower electronic states, in the DFT code (135 atoms): 28 s on one H200.", "r²SCAN single point, with a search for lower electronic states, in the DFT code, 11 runs (80 to 81 atoms): 179 to 461 s each on 8 vCPUs (AMD EPYC).", "PBEsol single point, with a search for lower electronic states, in the DFT code, 5 runs (80 to 81 atoms): 87 to 200 s each on 8 vCPUs (AMD EPYC).", "RPBE single point, with a search for lower electronic states, in the DFT code, 5 runs (80 to 81 atoms): 111 to 241 s each on 8 vCPUs (AMD EPYC).", "r²SCAN relaxation (80 atoms): 51 s on 8 vCPUs (AMD EPYC).", "r²SCAN relaxation (431 atoms): 18 s on one H100.", "r²SCAN single point, with a search for lower electronic states, in the DFT code, 2 runs (431 to 432 atoms): 45 to 51 s each on one H100.", "PBEsol single point, with a search for lower electronic states, in the DFT code, 2 runs (431 to 432 atoms): 20 to 29 s each on one H100.", "RPBE single point, with a search for lower electronic states, in the DFT code, 2 runs (431 to 432 atoms): 24 to 31 s each on one H100."]}